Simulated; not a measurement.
{"solid": "HfZn22", "about": "A crystal that was calculated as a possible film or rival in conductors' atomic layer deposition. It may be unstable, or no solid at these temperatures. It was relaxed from a database's structure, with no shaking. No other forms were searched, so this needn't be the lowest or the usual one.", "method": "Plane-wave PAW DFT, with no Hubbard U or spin–orbit coupling. rev-vdW-DF2 made the structures, and the other functionals are single points on those. Each energy had a search for lower electronic states, and is extrapolated to no smearing. optB88-vdW is close kin to rev-vdW-DF2, so their agreement shows little, and RPBE has no dispersion, which leaves layered and molecular crystals strained or unbound. Every functional's thermal terms come from rev-vdW-DF2's harmonic phonons (by phonopy), at a fixed volume, with no electronic, magnetic or configurational entropy. Melting, sublimation and other changes of phase are ignored.", "lab_check": "This sort of solid hasn't been checked against measurements here.", "formation_in_eV_an_atom": {"from": "solid Hf and solid Zn", "static_energy": {"rev-vdW-DF2": -0.042, "r²SCAN+rVV10": -0.059, "optB88-vdW": -0.037, "RPBE": -0.038}, "agreement_on_that": "The methods agree on the sign, and range over 0.02 eV an atom, or 50% of their mean.", "enthalpy_at_298_K": {"rev-vdW-DF2": -0.041, "r²SCAN+rVV10": -0.059, "optB88-vdW": -0.037, "RPBE": -0.038}, "free_energy_at_200_°C": {"rev-vdW-DF2": -0.041, "r²SCAN+rVV10": -0.059, "optB88-vdW": -0.037, "RPBE": -0.038}, "free_energy_at_300_°C": {"rev-vdW-DF2": -0.041, "r²SCAN+rVV10": -0.059, "optB88-vdW": -0.037, "RPBE": -0.037}, "free_energy_at_400_°C": {"rev-vdW-DF2": -0.041, "r²SCAN+rVV10": -0.059, "optB88-vdW": -0.037, "RPBE": -0.037}}, "in_rev-vdW-DF2": {"space_group": "Fd-3m (227)", "volume_in_Å³_an_atom": 15.04, "shortest_distances_in_Å": {"Hf–Zn": 2.993, "Zn–Zn": 2.491}, "structure": {"cell": {"a_Å": 9.928, "b_Å": 9.928, "c_Å": 9.928, "alpha": 60.0, "beta": 60.0, "gamma": 60.0}, "fractional_positions": "Hf 0.5000 0.5000 0.5000; Hf 0.7500 0.7500 0.7500; Zn 0.1398 0.8602 0.8602; Zn 0.8602 0.1398 0.1398; Zn 0.8602 0.8602 0.1398; Zn 0.1398 0.1398 0.8602; Zn 0.8602 0.1398 0.8602; Zn 0.1398 0.8602 0.1398; Zn 0.1102 0.3898 0.3898; Zn 0.3898 0.1102 0.1102; Zn 0.3898 0.3898 0.1102; Zn 0.1102 0.1102 0.3898; Zn 0.3898 0.1102 0.3898; Zn 0.1102 0.3898 0.1102; Zn 0.3064 0.5673 0.3064; Zn 0.8199 0.3064 0.5673; Zn 0.5673 0.3064 0.8199; Zn 0.3064 0.8199 0.3064; Zn 0.5673 0.3064 0.3064; Zn 0.3064 0.5673 0.8199; Zn 0.3064 0.8199 0.5673; Zn 0.8199 0.3064 0.3064; Zn 0.3064 0.3064 0.5673; Zn 0.5673 0.8199 0.3064; Zn 0.8199 0.5673 0.3064; Zn 0.3064 0.3064 0.8199; Zn 0.9436 0.6827 0.9436; Zn 0.4301 0.9436 0.6827; Zn 0.6827 0.9436 0.4301; Zn 0.9436 0.4301 0.9436; Zn 0.6827 0.9436 0.9436; Zn 0.9436 0.6827 0.4301; Zn 0.9436 0.4301 0.6827; Zn 0.4301 0.9436 0.9436; Zn 0.9436 0.9436 0.6827; Zn 0.6827 0.4301 0.9436; Zn 0.4301 0.6827 0.9436; Zn 0.9436 0.9436 0.4301; Zn 0.6250 0.1250 0.6250; Zn 0.6250 0.6250 0.1250; Zn 0.1250 0.6250 0.6250; Zn 0.6250 0.6250 0.6250; Zn 0.1250 0.6250 0.1250; Zn 0.1250 0.1250 0.6250; Zn 0.6250 0.1250 0.1250; Zn 0.1250 0.1250 0.1250"}, "phonons": {"atoms_in_the_supercell": 46, "highest_in_cm⁻¹_with_no_LO–TO_splitting": 271, "zero_point_energy_in_eV_an_atom": 0.022, "entropy_at_298_K_in_J/K_a_mole_of_formula_units": 987.0}}, "run_times": ["rev-vdW-DF2 relaxation of a crystal (46 atoms): 20 s on 16 vCPUs (AMD EPYC).", "rev-vdW-DF2 single point, with a search for lower electronic states (46 atoms): 75 s on 16 vCPUs (Intel Xeon).", "r²SCAN+rVV10 single point, with a search for lower electronic states (46 atoms): 149 s on 16 vCPUs (AMD EPYC).", "optB88-vdW single point, with a search for lower electronic states (46 atoms): 183 s on 16 vCPUs (Intel Xeon).", "RPBE single point, with a search for lower electronic states (46 atoms): 39 s on 16 vCPUs (AMD EPYC).", "rev-vdW-DF2 forces for phonopy's finite displacements, in the DFT code (46 atoms): 102 s on 16 vCPUs (AMD EPYC)."]}